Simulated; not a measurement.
{"material": "R-3 CaPtF₆(01-12) on Pna2₁ MgGeN₂(010)", "family": "junctions of semiconductors and insulators", "design": {"substrate": "MgGeN2", "film": "CaPtF6", "fit": 1}, "method": "One abrupt interface between two stoichiometric slabs in vacuum, at 0 K, with the film strained to the substrate. Indices are on the axes of each space group's standard setting. Each crystal was relaxed beforehand in r²SCAN+rVV10 in VASP. The learned potential PET-MAD ranked its faces and endings, and with D3 chose the arrangement, and but for magnetic metals and some other magnets set the film's thinning and inner displacements and each slab's far face, which DFT holds as they are. r²SCAN+rVV10 in our DFT code (PAW, 480 eV, dipole correction) relaxed up to 6 Å on each side of the interface, and the same atoms of each slab alone, for up to three pairs of endings. The values are those of the pair with the highest work of separation less the cost of its two cuts, which is the potential's less what the bare slabs gain in DFT. Band edges are those of the unstrained bulk crystals in HSE06, plus any spin–orbit shift from r²SCAN in VASP, lined up by the atoms' potentials in each slab's middle, and followed to the interface along any field there.", "check_against_measurements": {"summary": "The valence offsets were compared with published measurements on 103 pairs, whatever face was measured, and the conduction offsets on 40, many of them derived from measured gaps. They were 0.91 and 0.93 eV off (root mean square). Half of the valence offsets were within 0.38 eV, but 19 missed by over 1 eV, and the worst by 3.9 eV. Sorted afterwards, those with a face that is said to be made neutral by a partly filled plane, or with a warning of a field, did no better than predicting no change, and those with a gap of over 6 eV were about 1.2 eV off. The work and the dipole are unchecked. About a fifth of the library was added after this comparison: most of its magnets, ordered alloys and semimetals, every crystal of over 24 atoms, and those with Pr, Nd or a noble gas.", "properties": {"valence offset": {"bar": "missed, with a mean error in a change of 0.92 eV, against a bar of 0.35 and 1.76 for predicting no change", "least_change_taken_as_resolved": "0.95 eV"}, "conduction offset": {"bar": "missed, with a mean error in a change of 0.70 eV, against a bar of 0.35 and 1.42 for predicting no change", "least_change_taken_as_resolved": "0.95 eV"}}}, "known_limit": "Our DFT code often warns that a k-mesh, which is shifted off Γ, lacks the crystal's symmetry. For 107 bulk crystals with that warning, the HSE06 gaps were within 0.1 eV of VASP's. Its effect on the slabs is untested.", "warnings": ["Nothing tests how far the two crystals would react in time, or whether this interface could be grown. Other faces, endings or oxygen contents can give very different values."], "substrate": {"formula": "MgGeN2", "space_group": "Pna2_1", "lattice_lengths_A": [5.491, 6.593, 5.162], "face": "(010)", "cells_in_the_ending": 1, "outer_planes_before_relaxing": "MgGeN₂, MgGeN₂ at 1.8 Å", "on_the_relaxed_bare_face": "each element's outermost atom lies at a depth of 0.0 Å for N, 0.2 Å for Mg and 0.4 Å for Ge", "hse06_gap_eV": 4.17, "r2scan_rvv10_gap_without_spin_orbit_coupling_eV": 3.33, "spin_orbit_coupling_included": true, "bare_ionisation_energy_eV": 6.53, "bare_electron_affinity_eV": 2.37}, "film": {"formula": "CaPtF6", "space_group": "R-3", "lattice_lengths_A": [5.068, 5.068, 14.946], "face": "(01-12)", "cells_in_the_ending": 1, "outer_planes_before_relaxing": "F, F₂ at 1.1 Å, CaPt at 1.7 Å, F₂ at 2.4 Å", "on_the_relaxed_bare_face": "each element's outermost atom lies at a depth of 0.0 Å for F, 1.6 Å for Pt and 1.7 Å for Ca", "note": "The lattice lengths are the unstrained crystal's, and the bare levels the strained film's.", "hse06_gap_eV": 4.65, "r2scan_rvv10_gap_without_spin_orbit_coupling_eV": 3.16, "spin_orbit_coupling_included": true, "bare_ionisation_energy_eV": 9.34, "bare_electron_affinity_eV": 4.69}, "fit": "1 cell of CaPtF₆(01-12) on 1 of MgGeN₂(010), with [2-1-10] along [001], in 28.3 Å² and 88 atoms; the film is strained by +1.9% and −5.0% in the plane and +0.6% along its normal", "values": {"valence_offset_eV": -1.98, "conduction_offset_eV": -1.5, "work_of_separation_J_per_m2": 1.06, "shortest_distance_across_A": 2.08, "interface_dipole_eV": 0.83, "alignment": "staggered (type II), with the lower conduction edge in CaPtF₆ and the higher valence edge in MgGeN₂"}, "standard_errors": {}, "definitions": {"valence_offset_eV": "The film's valence edge less the substrate's.", "conduction_offset_eV": "The film's conduction edge less the substrate's.", "work_of_separation_J_per_m2": "The energy to part the interface into two relaxed slabs, with the film still strained.", "shortest_distance_across_A": "The shortest distance between an atom of the substrate and one of the film.", "interface_dipole_eV": "How far joining raises the film's levels against the substrate's, from where a common vacuum level puts them."}, "search": ["the learned potential PET-MAD, with D3's dispersion, relaxed 64 placings of 2 pairs of endings, and has a work of separation of 1.24 J/m² for this one", "MgGeN₂ ends, before relaxing and in one cell of its face, in MgGeN₂, MgGeN₂ at 1.8 Å", "CaPtF₆ ends, before relaxing and in one cell of its face, in F, F₂ at 1.1 Å, CaPt at 1.7 Å, F₂ at 2.4 Å"], "other_endings": ["in the same DFT with MgGeN₂ ending in another arrangement of the same planes, which ranks 0.04 J/m² behind: valence offset −2.36 eV, conduction offset −1.88 eV, dipole +0.48 eV and work of separation 1.12 J/m², with a bare ionisation energy of 6.50 eV for MgGeN₂ and F–Mg nearest across (its joined cell's furthest atom, of F, moved 1.00 Å)"], "bonding": "shortest distance across 2.08 Å (F–Mg, the film's atom first); contacts within 1.17 times their covalent radii and 0.7 Å of both atoms' shortest: F–Mg 3.5 per nm² at 2.08 Å, Ca–N 3.5 per nm² at 2.44 Å", "structure": {"cell_A": [[5.162, 0.0, 0.0], [0.0, 5.491, 0.0], [0.0, 0.0, 51.2]], "symbols": "N Ge Mg N N Mg Ge N N Ge Mg N N Mg Ge N N Ge Mg N N Mg Ge N N Ge Mg N N Mg Ge N N Ge Mg N N Mg Ge N N Ge Mg N N Mg Ge N F F F Ca Pt F F F F F F Ca Pt F F F F F F Ca Pt F F F F F F Ca Pt F F F F F F Ca Pt F F F", "substrate_atoms": 48, "positions_from_the_learned_potential_A": [[3.08, 2.25, 6.68], [2.46, 0.68, 7.12], [5.08, 2.25, 6.84], [0.71, 0.36, 6.96], [3.29, 5.14, 8.36], [2.57, 3.25, 8.41], [5.14, 5.09, 8.47], [0.48, 3.3, 8.57], [0.49, 0.56, 9.99], [5.11, 2.35, 10.1], [2.59, 0.47, 10.16], [3.26, 2.43, 10.22], [0.68, 3.08, 11.64], [5.16, 5.02, 11.75], [2.54, 3.15, 11.76], [3.07, 4.94, 11.88], [3.07, 2.2, 13.28], [2.54, 0.4, 13.4], [5.16, 2.28, 13.42], [0.68, 0.33, 13.52], [3.26, 5.16, 14.94], [2.58, 3.21, 15.04], [5.12, 5.09, 15.06], [0.49, 3.3, 15.17], [0.49, 0.55, 16.58], [5.12, 2.34, 16.7], [2.58, 0.47, 16.71], [3.26, 2.42, 16.82], [0.68, 3.08, 18.23], [5.16, 5.02, 18.34], [2.54, 3.15, 18.36], [3.07, 4.94, 18.47], [3.07, 2.2, 19.88], [2.54, 0.4, 19.99], [5.16, 2.28, 20.01], [0.69, 0.33, 20.11], [3.27, 5.18, 21.54], [2.59, 3.23, 21.61], [5.13, 5.09, 21.66], [0.49, 3.31, 21.71], [0.49, 0.55, 23.18], [0.0, 2.35, 23.25], [2.59, 0.51, 23.39], [3.32, 2.42, 23.36], [0.77, 3.18, 24.66], [5.12, 5.03, 25.01], [2.53, 3.39, 24.68], [3.07, 5.01, 25.16], [1.14, 0.49, 44.52], [3.81, 0.93, 43.57], [4.69, 3.85, 43.59], [2.85, 2.75, 42.8], [0.23, 0.04, 42.9], [0.92, 1.72, 42.21], [1.82, 4.63, 42.26], [4.49, 5.09, 41.2], [3.51, 2.4, 40.73], [1.03, 2.95, 39.71], [1.92, 0.39, 39.68], [0.03, 4.82, 39.04], [2.61, 2.08, 39.04], [3.34, 3.74, 38.37], [4.22, 1.23, 38.35], [1.76, 1.77, 37.31], [0.89, 4.51, 36.95], [3.59, 5.04, 35.91], [4.47, 2.53, 35.89], [2.61, 1.44, 35.23], [0.03, 4.19, 35.23], [0.76, 0.36, 34.57], [1.64, 3.34, 34.55], [4.34, 3.88, 33.51], [3.47, 1.13, 33.14], [1.01, 1.67, 32.1], [1.89, 4.64, 32.08], [0.03, 3.56, 31.49], [2.62, 0.82, 31.42], [3.32, 2.51, 30.79], [4.21, 5.42, 30.76], [1.78, 0.52, 29.68], [0.73, 3.42, 29.24], [3.29, 3.76, 28.37], [4.33, 1.23, 28.49], [2.51, 0.18, 27.55], [4.87, 2.88, 27.7], [0.33, 4.68, 26.97], [1.27, 1.92, 27.05], [3.73, 2.19, 26.21]], "relaxed_positions_A": [[3.08, 2.25, 6.68], [2.46, 0.68, 7.12], [5.08, 2.25, 6.84], [0.71, 0.36, 6.96], [3.29, 5.14, 8.36], [2.57, 3.25, 8.41], [5.14, 5.09, 8.47], [0.48, 3.3, 8.57], [0.49, 0.56, 9.99], [5.11, 2.35, 10.1], [2.59, 0.47, 10.16], [3.26, 2.43, 10.22], [0.68, 3.08, 11.64], [5.16, 5.02, 11.75], [2.54, 3.15, 11.76], [3.07, 4.94, 11.88], [3.07, 2.2, 13.28], [2.54, 0.4, 13.4], [5.16, 2.28, 13.42], [0.68, 0.33, 13.52], [3.26, 5.16, 14.94], [2.58, 3.21, 15.04], [5.12, 5.09, 15.06], [0.49, 3.3, 15.17], [0.49, 0.55, 16.58], [5.12, 2.34, 16.7], [2.58, 0.47, 16.71], [3.26, 2.42, 16.82], [0.68, 3.08, 18.23], [5.16, 5.02, 18.34], [2.54, 3.15, 18.36], [3.07, 4.94, 18.47], [3.07, 2.2, 19.88], [2.54, 0.4, 19.99], [5.16, 2.28, 20.01], [0.68, 0.33, 20.13], [3.26, 5.19, 21.55], [2.58, 3.23, 21.6], [5.12, 5.09, 21.67], [0.49, 3.3, 21.73], [0.48, 0.55, 23.21], [-0.0, 2.35, 23.26], [2.58, 0.51, 23.39], [3.3, 2.43, 23.39], [0.74, 3.17, 24.7], [5.11, 5.02, 25.0], [2.49, 3.41, 24.68], [3.05, 5.01, 25.2], [1.18, 0.5, 44.54], [3.84, 0.94, 43.59], [4.72, 3.86, 43.61], [2.88, 2.77, 42.82], [0.27, 0.05, 42.92], [0.95, 1.73, 42.24], [1.85, 4.64, 42.28], [4.53, 5.1, 41.22], [3.54, 2.42, 40.75], [1.06, 2.96, 39.74], [1.95, 0.4, 39.7], [0.06, 4.83, 39.06], [2.64, 2.09, 39.06], [3.37, 3.75, 38.4], [4.25, 1.24, 38.38], [1.79, 1.78, 37.34], [0.92, 4.52, 36.97], [3.62, 5.06, 35.93], [4.5, 2.54, 35.91], [2.64, 1.46, 35.25], [0.06, 4.2, 35.25], [0.79, 0.37, 34.59], [1.67, 3.35, 34.57], [4.37, 3.89, 33.53], [3.5, 1.14, 33.16], [1.04, 1.68, 32.12], [1.92, 4.65, 32.1], [0.07, 3.57, 31.48], [2.64, 0.83, 31.45], [3.33, 2.53, 30.84], [4.24, 5.44, 30.81], [1.82, 0.53, 29.71], [0.74, 3.48, 29.3], [3.31, 3.82, 28.41], [4.33, 1.27, 28.57], [2.58, 0.22, 27.49], [4.88, 2.91, 27.76], [0.34, 4.68, 27.01], [1.28, 1.95, 27.15], [3.78, 2.17, 26.31]], "largest_force_eV_per_A": 0.015}, "run_times": ["structure search with the learned potential PET-MAD and D3 (88 atoms): 218 s on 16 vCPUs (Intel Xeon).", "r²SCAN+rVV10 potentials and edges of a bulk crystal in our DFT code, 2 runs (8 to 16 atoms): 9 to 10 s each on 16 vCPUs (AMD EPYC, Intel Xeon).", "HSE06 band edges of a bulk crystal in our DFT code, 2 runs (8 to 16 atoms): 7 to 14 s each on 16 vCPUs (AMD EPYC).", "r²SCAN+rVV10 relaxation of a slab in our DFT code, 5 runs (40 to 88 atoms): 63 to 718 s each on 16 vCPUs (AMD EPYC, Intel Xeon).", "r²SCAN+rVV10 single point of a slab in our DFT code, 5 runs (40 to 88 atoms): 23 to 128 s each on 16 vCPUs (Intel Xeon)."]}